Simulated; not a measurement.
{"material": "I4₁md TaAs(001) on I-42d AgAlTe₂(110)", "family": "metals on semiconductors and insulators", "design": {"substrate": "AgAlTe2", "film": "TaAs", "fit": 1}, "method": "One abrupt interface between two stoichiometric slabs in vacuum, at 0 K, with the film strained to the substrate. The bulk runs that line the slabs up are on that build too, but HSE06's edges are from an earlier one, and keep the places that they have there against the middle of r²SCAN+rVV10's gap. Indices are on the axes of each space group's standard setting. Each crystal was relaxed beforehand in r²SCAN+rVV10 in VASP. The learned potential PET-MAD ranked its faces and endings, and with D3 chose the arrangement, and but for magnetic metals and some other magnets set the film's thinning and inner displacements and each slab's far face, which DFT holds as they are. On earlier builds of our DFT code (PAW, 480 eV, dipole correction), r²SCAN+rVV10 first relaxed up to 6 Å on each side of the interface, and the same atoms of each slab alone, for up to three pairs of endings. The reported pair is the one that then had the highest work of separation less the cost of its two cuts, which is the potential's less what the bare slabs gain in DFT. The (001) of TaAs is cut with its metal outermost. Wherever its bare slab's outer plane isn't yet wholly of As, the method starts that slab again with its outer bilayer slid and turned over, so that each Ta lies over an atom of As in the next bilayer, and each As over one of Ta. The film is then joined to the substrate again. PET-MAD, with D3, tries 48 placings of the two relaxed slabs as rigid bodies, and r²SCAN+rVV10 relaxes the best. That cell ends within 0.05 J/m² of the first, so the first is reported. In the reported joined cell, TaAs's outer plane is still wholly of Ta. The other bare slab is the search's own, and may not be its lowest. Band edges are those of the unstrained bulk crystals in HSE06, plus any spin–orbit shift, lined up by the atoms' potentials in each slab's middle, and followed to the interface along any field there. The spin–orbit shifts of AgAlTe₂ are from r²SCAN in VASP.", "check_against_measurements": {"summary": "The barriers were compared with published measurements on 249 pairs, whatever face was measured and with a pair's two barriers related by its measured gap, and were 0.45 eV off for electrons and 0.53 for holes (root mean square), with the largest misses on wide gaps. Their differences between two substrates under one metal beat predicting none, though for electrons only narrowly without the gaps of over 5 eV, but those between two metals on one substrate didn't: they were 0.44 eV off against 0.38, though 70% of those measured at 0.2 eV or more had the right sign. The works were compared with those of 62 pairs, mostly from liquid drops on ceramics or glass and then raised by 28% (the median by which the solid metals' calculated surface energies exceed their liquids' measured surface tensions), and were 0.76 J/m² too high on average, most of all on nitrides, SiC and diamond, and their differences were worse than predicting none (1.04 against 0.54 J/m²). The dipole is unchecked. Where two metals' barriers were calculated to differ by 0.65 eV or more, the measured difference was typically a third of that, so a ranking of metals is the calculation's, and may not hold in real contacts. The 25 electron barriers that were calculated at 0.6 eV or less, with 1.5 eV or more for holes, were 0.5 eV too low on average. About a fifth of the library was added after this comparison: most of its magnets, ordered alloys and semimetals, every crystal of over 24 atoms, and those with Pr, Nd or a noble gas. Eleven electron barriers with those metals, seven of them Cr's, were then 0.77 eV off, or 0.43 without Cr on BN, which was 2.2 eV too low. Three more were stopped unfinished.", "properties": {"electron barrier": {"bar": "missed, with an error in a change of substrate of 0.63 eV, against a bar of 0.40 and 1.31 for predicting no change", "least_change_taken_as_resolved": "0.65 eV"}, "hole barrier": {"bar": "missed, with an error in a change of substrate of 0.80 eV, against a bar of 0.40 and 1.71 for predicting no change", "least_change_taken_as_resolved": "0.8 eV"}}, "failed": {"a barrier's change between two metals on one substrate": "an error of 0.44 eV, against a bar of 0.40 and 0.38 for predicting no change", "work of separation": "an error in a change of 1.04 J/m², against a bar of 0.45 and 0.54 for predicting no change"}}, "known_limit": "Against measurements of liquid metals on crystals with a gap, this method's works of separation did worse than predicting no change. They are those of ideal, clean faces, and can be many times the measured ones, above all on diamond, SiC and nitrides. Our DFT code often warns that a k-mesh, which is shifted off Γ, lacks the crystal's symmetry. For 107 bulk crystals with that warning, the HSE06 gaps were within 0.1 eV of VASP's. Its effect on the slabs is untested.", "warnings": ["Nothing tests how far the two crystals would react in time, or whether this interface could be grown. Other faces, endings or oxygen contents can give very different values."], "caution": "Some of these results are doubtful; see the notes after them.", "substrate": {"formula": "AgAlTe2", "space_group": "I-42d", "lattice_lengths_A": [6.338, 6.338, 12.03], "face": "(110)", "cells_in_the_ending": 1, "outer_planes_before_relaxing": "AgAlTe₂, AgAlTe₂ at 2.3 Å", "on_the_relaxed_bare_face": "each element's outermost atom lies at a depth of 0.0 Å for Te, 1.3 Å for Al and 1.3 Å for Ag", "hse06_gap_eV": 1.96, "r2scan_rvv10_gap_without_spin_orbit_coupling_eV": 1.72, "spin_orbit_coupling_included": true, "bare_ionisation_energy_eV": 5.51, "bare_electron_affinity_eV": 3.55}, "film": {"formula": "TaAs", "space_group": "I4_1md", "lattice_lengths_A": [3.437, 3.437, 11.67], "face": "(001)", "cells_in_the_ending": 1, "outer_planes_before_relaxing": "Ta, As at 1.0 Å, Ta at 2.9 Å", "on_the_relaxed_bare_face": "each element's outermost atom lies at a depth of 0.0 Å for As and 1.1 Å for Ta", "note": "The lattice lengths are the unstrained crystal's, and the bare levels the strained film's.", "bare_work_function_eV": 4.34}, "fit": "9 cells of TaAs(001) on 2 of AgAlTe₂(110), with [2-10] along [1-11], in 107.8 Å² and 144 atoms; the film is strained by +4.0% and −2.5% in the plane and −0.3% along its normal", "values": {"electron_barrier_eV": null, "hole_barrier_eV": null, "work_of_separation_J_per_m2": 0.28, "shortest_distance_across_A": null, "interface_dipole_eV": null}, "standard_errors": {}, "definitions": {"electron_barrier_eV": "The substrate's conduction edge less the Fermi level.", "hole_barrier_eV": "The Fermi level less the substrate's valence edge.", "work_of_separation_J_per_m2": "The energy to part the interface into two relaxed slabs, with the film still strained.", "shortest_distance_across_A": "The shortest distance between an atom of the substrate and one of the film.", "interface_dipole_eV": "How far joining raises the film's levels against the substrate's, from where a common vacuum level puts them."}, "search": ["the learned potential PET-MAD, with D3's dispersion, relaxed 32 placings, and has a work of separation of 2.34 J/m² for this one, against its own bare slabs", "AgAlTe₂ ends, before relaxing and in one cell of its face, in AgAlTe₂, AgAlTe₂ at 2.3 Å", "TaAs ends, before relaxing and in one cell of its face, in Ta, As at 1.0 Å, Ta at 2.9 Å"], "other_endings": [], "bonding": null, "structure": {"cell_A": [[7.501, 0.0, 0.0], [3.209, 14.375, 0.0], [0.0, 0.0, 43.2]], "symbols": "Te Ag Al Te Te Ag Al Te Te Ag Al Te Te Ag Al Te Te Ag Al Te Te Ag Al Te Te Ag Al Te Te Ag Al Te Te Ag Al Te Te Ag Al Te Te Ag Al Te Te Ag Al Te Te Ag Al Te Te Ag Al Te Te Ag Al Te Te Ag Al Te Te Ag Al Te Te Ag Al Te As Ta As Ta As Ta As Ta As Ta As Ta As Ta As Ta As Ta As Ta As Ta As Ta As Ta As Ta As Ta As Ta As Ta As Ta As Ta As Ta As Ta As Ta As Ta As Ta As Ta As Ta As Ta As Ta As Ta As Ta As Ta As Ta As Ta As Ta As Ta As Ta", "substrate_atoms": 72, "positions_from_the_learned_potential_A": [[7.7, 2.84, 6.5], [7.16, 0.5, 7.77], [2.14, 3.8, 7.77], [2.62, 6.29, 7.15], [3.98, 2.7, 9.24], [6.84, 3.46, 9.05], [3.73, 0.08, 9.33], [6.65, 6.29, 9.48], [2.86, 6.36, 11.46], [2.68, 3.59, 11.56], [0.0, 0.0, 11.56], [7.58, 2.62, 11.65], [6.51, 6.22, 13.71], [3.75, -0.0, 13.8], [6.43, 3.59, 13.8], [3.94, 2.77, 13.89], [7.69, 2.77, 15.95], [0.0, 0.0, 16.04], [2.68, 3.59, 16.04], [2.76, 6.22, 16.13], [3.83, 2.62, 18.19], [6.43, 3.59, 18.28], [3.75, -0.0, 18.28], [6.62, 6.36, 18.37], [2.72, 6.53, 20.56], [2.63, 3.79, 20.4], [0.03, 0.01, 20.51], [7.61, 2.59, 20.59], [6.78, 6.13, 22.38], [3.89, 0.04, 22.65], [6.25, 3.55, 22.59], [3.78, 2.83, 22.81], [7.5, 3.22, 24.88], [5.59, 14.05, 25.13], [3.69, 2.75, 25.5], [3.23, 6.58, 24.85], [5.56, 10.03, 6.5], [5.01, 7.69, 7.77], [7.5, 10.99, 7.77], [7.98, 13.48, 7.15], [9.33, 9.89, 9.24], [4.7, 10.65, 9.05], [9.09, 7.27, 9.33], [4.51, 13.48, 9.48], [8.22, 13.55, 11.46], [8.03, 10.78, 11.56], [5.36, 7.19, 11.56], [5.43, 9.81, 11.65], [4.36, 13.4, 13.71], [1.6, 7.19, 13.8], [4.28, 10.78, 13.8], [9.29, 9.96, 13.89], [5.54, 9.96, 15.95], [5.36, 7.19, 16.04], [8.03, 10.78, 16.04], [8.11, 13.4, 16.13], [9.18, 9.81, 18.19], [4.28, 10.78, 18.28], [9.11, 7.19, 18.28], [4.47, 13.55, 18.37], [8.29, 13.48, 20.36], [7.87, 10.69, 20.45], [5.25, 7.14, 20.49], [5.27, 9.77, 20.67], [4.48, 13.35, 22.61], [8.49, 8.24, 24.88], [3.93, 10.79, 22.7], [8.92, 10.24, 23.0], [5.3, 10.0, 24.78], [5.99, 7.15, 24.75], [8.21, 11.69, 25.22], [9.09, 14.16, 24.78], [5.94, 7.53, 36.7], [8.21, 8.33, 35.72], [4.46, 8.33, 33.75], [6.72, 9.13, 32.79], [5.23, 9.93, 30.82], [7.49, 10.73, 29.86], [6.67, 9.13, 27.92], [8.93, 9.96, 27.18], [7.49, 10.73, 36.7], [9.75, 11.53, 35.72], [6.0, 11.53, 33.75], [8.27, 12.33, 32.79], [6.77, 13.11, 30.83], [9.03, 13.95, 29.86], [8.23, 12.37, 27.99], [2.95, 13.12, 27.02], [2.97, 9.13, 36.7], [5.23, 9.93, 35.72], [8.98, 9.93, 33.75], [3.74, 10.73, 32.79], [9.76, 11.54, 30.82], [4.51, 12.32, 29.86], [3.72, 10.75, 27.89], [6.01, 11.55, 27.01], [9.04, 13.92, 36.7], [0.59, 0.35, 35.72], [4.34, 0.35, 33.75], [6.6, 1.15, 32.79], [5.13, 1.95, 30.84], [7.38, 2.74, 29.86], [6.63, 1.14, 27.92], [1.43, 2.01, 27.03], [4.51, 12.33, 36.7], [6.78, 13.13, 35.72], [3.03, 13.12, 33.75], [5.29, 13.92, 32.79], [0.58, 0.34, 30.83], [2.84, 1.11, 29.92], [5.23, 13.94, 27.94], [4.31, 0.43, 27.08], [7.37, 2.74, 36.7], [2.14, 3.54, 35.72], [5.89, 3.54, 33.75], [8.15, 4.34, 32.79], [6.68, 5.15, 30.83], [1.45, 5.94, 29.89], [8.17, 4.37, 27.95], [2.98, 5.05, 27.11], [2.85, 1.15, 36.7], [5.11, 1.94, 35.72], [1.36, 1.94, 33.75], [3.63, 2.74, 32.79], [2.14, 3.54, 30.84], [4.41, 4.38, 29.92], [3.64, 2.72, 28.13], [5.86, 3.51, 27.11], [1.42, 5.94, 36.7], [3.68, 6.74, 35.72], [7.44, 6.74, 33.75], [2.2, 7.53, 32.79], [8.21, 8.34, 30.83], [2.97, 9.15, 29.87], [2.24, 7.54, 27.98], [4.42, 8.32, 26.92], [4.4, 4.34, 36.7], [6.66, 5.14, 35.72], [2.91, 5.14, 33.75], [5.17, 5.94, 32.79], [3.7, 6.76, 30.83], [5.96, 7.54, 29.85], [5.21, 5.93, 27.92], [7.49, 6.77, 27.13]], "relaxed_positions_A": [[7.7, 2.84, 6.5], [7.16, 0.5, 7.77], [2.14, 3.8, 7.77], [2.62, 6.29, 7.15], [3.98, 2.7, 9.24], [6.84, 3.46, 9.05], [3.73, 0.08, 9.33], [6.65, 6.29, 9.48], [2.86, 6.36, 11.46], [2.68, 3.59, 11.56], [0.0, 0.0, 11.56], [7.58, 2.62, 11.65], [6.51, 6.22, 13.71], [3.75, 0.0, 13.8], [6.43, 3.59, 13.8], [3.94, 2.77, 13.89], [7.69, 2.77, 15.95], [0.0, 0.0, 16.04], [2.68, 3.59, 16.04], [2.76, 6.22, 16.13], [3.83, 2.62, 18.19], [6.43, 3.59, 18.28], [3.75, 0.0, 18.28], [6.62, 6.36, 18.37], [2.7, 6.53, 20.57], [2.58, 3.8, 20.36], [0.05, 0.03, 20.52], [7.56, 2.63, 20.65], [6.72, 6.22, 22.37], [3.94, 0.17, 22.62], [6.2, 3.65, 22.66], [3.73, 2.89, 22.85], [7.53, 3.68, 25.0], [5.7, 13.8, 25.13], [3.73, 2.74, 25.54], [3.09, 6.5, 24.94], [5.56, 10.03, 6.5], [5.01, 7.69, 7.77], [7.5, 10.99, 7.77], [7.98, 13.48, 7.15], [9.33, 9.89, 9.24], [4.7, 10.65, 9.05], [9.09, 7.27, 9.33], [4.51, 13.48, 9.48], [8.22, 13.55, 11.46], [8.03, 10.78, 11.56], [5.36, 7.19, 11.56], [5.43, 9.81, 11.65], [4.36, 13.4, 13.71], [1.6, 7.19, 13.8], [4.28, 10.78, 13.8], [9.29, 9.96, 13.89], [5.54, 9.96, 15.95], [5.36, 7.19, 16.04], [8.03, 10.78, 16.04], [8.11, 13.4, 16.13], [9.18, 9.81, 18.19], [4.28, 10.78, 18.28], [9.11, 7.19, 18.28], [4.47, 13.55, 18.37], [8.3, 13.48, 20.37], [7.81, 10.71, 20.39], [5.22, 7.17, 20.45], [5.23, 9.79, 20.67], [4.56, 13.33, 22.55], [8.44, 8.21, 24.75], [3.88, 10.8, 22.7], [8.83, 10.3, 23.0], [5.19, 10.01, 24.83], [5.9, 7.18, 24.77], [8.27, 11.76, 25.23], [9.27, 14.2, 24.88], [6.0, 7.47, 36.79], [8.26, 8.27, 35.81], [4.51, 8.27, 33.84], [6.77, 9.07, 32.89], [5.29, 9.87, 30.9], [7.53, 10.66, 29.88], [6.79, 9.02, 27.9], [9.06, 9.89, 27.11], [7.54, 10.67, 36.79], [9.81, 11.47, 35.81], [6.06, 11.47, 33.84], [8.32, 12.27, 32.89], [6.84, 13.05, 30.92], [9.09, 13.88, 29.92], [8.29, 12.31, 28.02], [3.08, 12.99, 27.08], [3.02, 9.07, 36.79], [5.28, 9.87, 35.81], [9.04, 9.87, 33.84], [3.8, 10.67, 32.89], [9.8, 11.47, 30.91], [4.57, 12.27, 29.93], [3.81, 10.65, 27.97], [6.05, 11.52, 27.06], [9.09, 13.86, 36.79], [0.64, 0.29, 35.81], [4.4, 0.29, 33.84], [6.66, 1.09, 32.89], [5.18, 1.88, 30.94], [7.43, 2.68, 29.97], [6.73, 1.08, 28.0], [1.52, 1.98, 27.08], [4.57, 12.27, 36.79], [6.83, 13.07, 35.81], [3.08, 13.06, 33.84], [5.34, 13.86, 32.89], [0.63, 0.27, 30.93], [2.89, 1.05, 30.03], [5.32, 13.9, 28.0], [4.37, 0.44, 27.1], [7.43, 2.68, 36.79], [2.19, 3.48, 35.81], [5.94, 3.48, 33.84], [8.21, 4.28, 32.89], [6.74, 5.11, 30.93], [1.52, 5.89, 29.97], [8.22, 4.27, 28.08], [3.02, 4.95, 27.19], [2.9, 1.09, 36.79], [5.17, 1.88, 35.81], [1.42, 1.88, 33.84], [3.68, 2.68, 32.89], [2.2, 3.49, 30.95], [4.48, 4.33, 30.01], [3.68, 2.66, 28.23], [5.88, 3.42, 27.2], [1.47, 5.88, 36.79], [3.74, 6.68, 35.81], [7.49, 6.68, 33.84], [2.25, 7.47, 32.89], [8.26, 8.29, 30.91], [3.02, 9.09, 29.93], [2.28, 7.48, 28.04], [4.45, 8.25, 26.99], [4.45, 4.28, 36.79], [6.71, 5.08, 35.81], [2.97, 5.08, 33.84], [5.23, 5.88, 32.89], [3.77, 6.72, 30.92], [6.02, 7.49, 29.88], [5.3, 5.89, 27.95], [7.64, 6.57, 27.0]], "largest_force_eV_per_A": 0.039}, "notes_on_the_results": {"warnings": ["TaAs has few states at its Fermi level, which its faces, strain or doping can therefore move, and it's calculated without spin–orbit coupling.", "The joined cell has rearranged, moving an atom of Ag in AgAlTe₂ by 2.6 Å, and another search could end elsewhere.", "The crystals have begun to react or mix, and the values include that. These atoms have lost at least half of their shortest bonds to their own crystal, and are bonded to the other: 1 Te of AgAlTe₂ (from Ag to Ta), 1 Ag of AgAlTe₂ (from Te to As) and 1 Al of AgAlTe₂ (from Te to As).", "Alone, the slab of TaAs has rearranged, moving an atom of Ta by 2.1 Å. Its bare levels are that slab's, and the work is measured against it.", "The new slab is one more start, and not a search of the face's reconstructions, and the second joined cell is one more placing. A lower joined cell would have a higher work, and could have another line-up and dipole. The comparison with measurements had each search's own bare slabs and joined cell, so it doesn't test a work that is found this way.", "The two joined cells are within 0.15 J/m² of each other, so either may form."], "why_null": "Values of electron_barrier_eV, hole_barrier_eV, shortest_distance_across_A, interface_dipole_eV and bonding that aren't known to be sound are left out."}, "run_times": ["structure search with the learned potential PET-MAD and D3 (144 atoms): 263 s on 16 vCPUs (Intel Xeon).", "r²SCAN+rVV10 potentials and edges of a bulk crystal in our DFT code (8 atoms): 5 s on 16 vCPUs (AMD EPYC).", "HSE06 band edges of a bulk crystal in our DFT code (8 atoms): 17 s on 16 vCPUs (AMD EPYC).", "r²SCAN+rVV10 relaxation of a slab in our DFT code, 3 runs (72 to 144 atoms): 72 to 1,104 s each on 16 vCPUs (AMD EPYC).", "r²SCAN+rVV10 single point of a slab in our DFT code (144 atoms): 395 s on 60 vCPUs (Intel Xeon).", "r²SCAN+rVV10 single point of a slab in our DFT code, 2 runs (72 atoms): 139 to 199 s each on 16 vCPUs (AMD EPYC).", "r²SCAN+rVV10 single point of a slab in our DFT code, 2 runs (144 atoms): 295 to 370 s each on 32 vCPUs (AMD EPYC).", "r²SCAN+rVV10 single point of a slab in our DFT code, 3 runs (72 atoms): 131 to 171 s each on 16 vCPUs (AMD EPYC).", "potentials and band edges of a bulk crystal in our DFT code, in r²SCAN+rVV10 (8 atoms): 8 s on 16 vCPUs (Intel Xeon).", "r²SCAN+rVV10 relaxation of a slab in our DFT code (72 atoms): 134 s on 8 vCPUs (AMD EPYC).", "search of a film's placings with the learned potential PET-MAD and D3 (144 atoms): 57 s on 16 vCPUs (Intel Xeon).", "r²SCAN+rVV10 relaxation of a slab in our DFT code (144 atoms): 432 s on 16 vCPUs (AMD EPYC).", "HSE06 band edges of AgAlTe₂, at listed points and over the zone, in our DFT code (8 atoms): 18 s on 16 vCPUs (AMD EPYC)."]}